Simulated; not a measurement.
{"formula": "Fe3Al9Si", "space_group": "P6_3/mmc", "property": "orbital make-up of the electronic states", "method": {"name": "r²SCAN, with Löwdin's projections of the states", "program": "our DFT code", "known_error": "In our tests on 61 crystals, our DFT code and VASP agreed within 0.05 eV on a centre and 1 point on a share nine times in ten, but another choice of orbitals often changes a share by 10 to 60% of itself, and typically moves a centre by 0.1 eV, or by 0.3 for an early metal's d and 0.7 for a metal's p."}, "notes": ["Our DFT code projects the states on free atoms' orbitals, made orthogonal by Löwdin's method, and our own script averages over energy, so counts and shares are approximate.", "A shell's centre is the mean energy of the middle 80% of its filled states, over all its element's atoms, and its marks are the means around their 10% and 90% points. Its count includes its share of the bonds, so a formally empty shell has one too.", "Energies are from the Fermi level, and states are counted down to −12 eV, or −17 for Al 3p and Si 3p. A shell may have gaps between its marks, so its centre is a mean and needn't be a level. Weight in a distant band can pull a mark far out, and the centre too.", "Densities of states are of both spins, and are converged to about 5%, except beside narrow peaks and in dips. Those at the Fermi level are averaged over about 0.1 eV, so beside a steep edge they take in its tail.", "The rest of the states lies in shells that aren't named, such as most elements' outer s, or in no orbital, as between the atoms. Most metals' empty p shells aren't projected on, so their neighbours' counts and shares take in part of that weight.", "The remaining notes are on the crystal's structure and ground state.", "r²SCAN can give a metal moments that are too large, or that the real one lacks, and can choose the wrong order."], "values": {"filled_shells": {"Fe 3d": {"electrons_per_atom": 7.1, "centre_eV": -2.22, "lower_mark_eV": -4.4, "upper_mark_eV": -0.7}, "Al 3p": {"electrons_per_atom": 2.2, "centre_eV": -4.59, "lower_mark_eV": -9.2, "upper_mark_eV": -1.2}, "Si 3p": {"electrons_per_atom": 3.0, "centre_eV": -5.07, "lower_mark_eV": -8.5, "upper_mark_eV": -1.6}}, "states_at_the_fermi_level_per_eV_per_atom": 0.41, "mean_states_per_eV_per_atom_in_ranges_from_the_fermi_level": {"−1.5 to 0 eV": 0.49, "−0.3 to 0 eV": 0.38, "0 to 0.3 eV": 0.4, "0 to 1.5 eV": 0.44}, "shares_at_the_fermi_level_percent": {"Fe 3d": 53, "Al 3p": 28, "Si 3p": 3, "the rest": 16}, "states_at_the_fermi_level_per_eV_per_atom_of_its_element": {"Fe 3d": 0.93, "Al 3p": 0.16, "Si 3p": 0.15}}, "structure": {"cell": {"a": 7.417, "c": 7.502}, "sites": [["Fe", "6h", 0.1207, 0.2414, 0.25], ["Al", "6h", 0.4579, 0.9158, 0.25], ["Al", "12k", 0.2004, 0.4008, 0.5634], ["Si", "2a", 0, 0, 0]], "relaxed_in": "r²SCAN", "starting_structure": "a guess, made by putting other elements into another crystal's structure, and relaxing or resizing it with learned potentials"}, "ground_state": {"method": "r²SCAN", "program": "our DFT code", "energy_above_hull_meV_per_atom": 0, "magnetic_order": "antiferromagnetic"}, "notes_on_the_results": {"notes": ["Within 1.5 eV of the Fermi level the density of states, per eV and atom and averaged over about 0.1 eV, is highest (0.72) at −1.00 eV. Within 1.5 eV of the Fermi level it is lowest (0.34) at −0.50 eV."]}, "run_times": {"this_property": ["Our DFT code, r²SCAN single point with density of states (26 atoms, 180 k-points, 900-point k-mesh for the density of states, spin-polarised): 93 s on 16 vCPUs (AMD EPYC)."]}}